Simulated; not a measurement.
{"formula": "Mn2RhS4", "space_group": "Imma", "property": "magnetocrystalline anisotropy and orbital moments", "method": {"name": "r²SCAN with spin–orbit coupling, in the projected form, by second variation, summed by tetrahedra, without the spins' canting", "program": "dft", "known_error": "On 20 ferromagnetic metals in our tests, given their measured structures and orders, it had the measured easy direction for 16 and the anisotropy constant within a factor of two for 10, but another order can reverse its sign. r²SCAN has no unique form for spins that can tilt. On 60 random magnets with small cells, in the DFT code but with smearing, older PAW data and coarser k-meshes, the spin–orbit part in its multicollinear form, which we trust less, differed from the projected form's by a median of 21%, and had the other sign for 6."}, "notes": ["The anisotropy is for 0 K, and includes the dipolar energy. We haven't tested the orbital moments against measurements.", "The remaining notes are on the crystal's structure and ground state.", "Without a U, r²SCAN can turn an insulating sulfide or selenide with moments into a metal, as r²SCAN did GaV₄S₈ in our tests, though most such metals had no gap in HSE06 either.", "r²SCAN can give a metal moments that are too large, or that the real one lacks, and can choose the wrong order."], "structure": {"cell": {"a": 6.963, "b": 7.163, "c": 10.284}, "sites": [["Mn", "4c", 0.25, 0.25, 0.25], ["Mn", "4e", 0, 0.25, 0.6347], ["Rh", "4a", 0, 0, 0], ["S", "8h", 0, 0.0198, 0.2306], ["S", "8i", 0.228, 0.25, 0.0042]], "relaxed_in": "r²SCAN", "starting_structure": "a guess, made by putting other elements into another crystal's structure, and relaxing or resizing it with learned potentials"}, "values": {"anisotropy_constant_MJ_per_m3": 0.35, "anisotropy_energy_meV_per_magnetic_atom": 0.14, "easy_axis": "c", "hard_axis": "b", "direction_is_clear_of_the_k_point_error": true, "orbital_moments_μB": {"spins along c": {"Mn1": 0.0, "Mn2": 0.008}, "spins along a": {"Mn1": 0.003, "Mn2": 0.007}}}, "ground_state": {"method": "r²SCAN", "program": "dft", "energy_above_hull_meV_per_atom": 31, "magnetic_order": "antiferromagnetic"}, "notes_on_the_results": {"notes": ["In the calculated order, spins are opposed in all of the Mn1–Mn1 pairs at 3.48 Å and in half of the Mn1–Mn2 pairs at 4.15 Å. An element's sites are numbered as they come in the structure. The real crystal's pattern can be another.", "Spin–orbit coupling is added to the collinear state by second variation. In r²SCAN the spin moments within atomic spheres are Mn1 ±3.72; Mn2 ±4.02; S2 ±0.04 and 0.00 μB.", "The easiest direction is c. Spins along a cost 0.140 meV per magnetic atom more, and along b, the hardest, 0.159. The barrier between the first two is K = 0.349 MJ/m³, to within about 0.009 from the k-points and how they are summed.", "In meV per magnetic atom, the energy along a less that along c is made of +0.110 from spin–orbit coupling in second variation with smearing, +0.003 from removing the smearing and +0.027 from the dipolar fields between the atoms (without a sample's shape). Half the change in each element's spin–orbit energy is Mn +0.122, Rh +0.006, S −0.016. That splits what two elements cause together equally between them, and would add up to the first part if second order were exact.", "Orbital moments are means over a site's atoms, projected on orthogonalised (Löwdin) atomic orbitals, in second variation, and positive where parallel to the atom's spin.", "The dipolar part is summed over the spin density of the run without spin–orbit coupling. It leaves out each atom's field on itself, taking an atom to be all the points that lie nearest to it. With touching spheres as the atoms, it would be +0.028 meV per magnetic atom, in place of +0.027.", "In its projected form, r²SCAN sees the spin density only along the direction that is being tested, so a tilt of the spins away from that direction has no exchange field. Symmetry lets the spins cant when they lie along some of these directions. The projected form leaves out the energy of that canting, which can exceed the whole anisotropy, and reverse its sign.", "The finest k-mesh has 1,728 points. The directions' energies are summed on it by tetrahedra, which have no smearing but converge more slowly with the k-mesh. The density, the spin and orbital moments and the elements' shares have a Gaussian smearing of 0.1 eV. The PAW data and the cutoff, of 528 eV, are the defaults of the DFT code."]}, "run_times": {"this_property": ["r²SCAN single point (14 atoms, 6×6×6 k-mesh, spin-polarised): 55 s on 8 vCPUs (Intel Xeon).", "NumPy and SciPy, dipolar sum over the spin density: 8 s on 8 vCPUs (Intel Xeon).", "r²SCAN single point with force-theorem magnetic anisotropy, continued from the converged state (14 atoms, 6×6×6 k-mesh, 12×12×12 k-mesh for the non-self-consistent bands, spin-polarised): 8.2 min on 8 vCPUs (Intel Xeon).", "Together these used 74 vCPU-minutes."]}}